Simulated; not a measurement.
{"formula": "CsAg2F6", "space_group": "R-3", "property": "effective masses", "method": {"name": "r²SCAN without spin–orbit coupling or phonons, as the bare bands' conductivity masses, averaged over each edge's carriers at 300 K", "program": "The DFT code and BoltzTraP2 26.3.1"}, "notes": ["A carrier's mass is the harmonic mean over directions.", "The distance to the next band is the least at one k-point, among the states within 0.1 eV of the edge.", "Spin–orbit coupling splits a degenerate valence top, and can make the holes' density-of-states mass lighter.", "Coordinates of k are in the reciprocal axes of the conventional cell.", "The remaining notes are on the crystal's structure and ground state.", "In our tests on oxides and fluorides of Cu or Ag that is beyond divalent, the gap in r²SCAN was typically 45 to 65% narrower than HSE06's, which may itself be too wide."], "caution": "Some of these results are doubtful; see the notes after them.", "values": {"electron_mass_mₑ": 3.6, "electron_masses_by_direction_mₑ": {"in the ab plane": 13, "along c": 1.4}, "electron_density_of_states_mass_mₑ": 15, "effective_density_of_conduction_states_at_300_K_per_cm3": 1.5e+21, "conduction_bottom_at": "near k = (0.49, −0.24, 1.08)", "distance_to_the_next_conduction_band_eV": 0.0, "hole_mass_mₑ": 3.6, "hole_masses_by_direction_mₑ": {"in the ab plane": 8.9, "along c": 1.6}, "hole_density_of_states_mass_mₑ": 14, "effective_density_of_valence_states_at_300_K_per_cm3": 1.3e+21, "valence_top_at": "zone-boundary point k = (0, 0, 1.5)", "distance_to_the_next_valence_band_eV": 0.0}, "structure": {"cell": {"a": 7.828, "c": 18.286}, "sites": [["Cs", "6c", 0, 0, 0.3644], ["Ag", "3a", 0, 0, 0], ["Ag", "9d", 0.5, 0, 0.5], ["F", "18f", 0.0085, 0.224, 0.9224], ["F", "18f", 0.0706, 0.8083, 0.225]], "relaxed_in": "r²SCAN", "starting_structure": "a guess, made by putting other elements into another crystal's structure, and relaxing or resizing it with learned potentials"}, "ground_state": {"method": "r²SCAN", "program": "dft", "energy_above_hull_meV_per_atom": 9, "magnetic_order": "none"}, "notes_on_the_results": {"notes": ["The conduction band comes within 0.02 eV of its bottom at the zone-boundary point k = (0, 0.5, 1) too.", "The valence band comes within 0.02 eV of its top at the zone-boundary point k = (0, 0.5, 1) too.", "Two bands meet at the valence top, to within 5 meV.", "The gap of these bands, 0.69 eV, is well under HSE06's with spin–orbit coupling, 1.25, so their edges may be other states than the real ones, or have other shapes."], "on_the_method": {"known_error": "We have no test on bands as narrow as its electrons' and holes', whose masses depend strongly on the functional, and whose real carriers often hop as small polarons."}}, "run_times": {"this_property": ["r²SCAN single point with band energies, 6 runs (18 atoms, 4×4×4 k-mesh): from 6 s (bands at 30 k-points) to 22 s (bands at 320 k-points) on 16 vCPUs, summing to 92 s.", "r²SCAN single point with band energies (18 atoms, 4×4×4 k-mesh, bands at 2 k-points): 11 s on 4 vCPUs (Intel Xeon).", "BoltzTraP2, band interpolation and Boltzmann transport (18 atoms, 5 bands, 749 irreducible k-points): 15 s on 4 vCPUs (AMD EPYC).", "Together these used 26 vCPU-minutes."]}}